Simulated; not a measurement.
{"material": "Fm-3m Cs₂SnCl₆(110) on F-43m InAs(110)", "family": "junctions of semiconductors and insulators", "design": {"substrate": "InAs", "film": "Cs2SnCl6", "fit": 1}, "method": "One abrupt interface between two stoichiometric slabs in vacuum, at 0 K, with the film strained to the substrate. Indices are on the axes of each space group's standard setting. Each crystal was relaxed beforehand in r²SCAN+rVV10 in VASP. The learned potential PET-MAD ranked its faces and endings, and with D3 chose the arrangement, and but for magnetic metals and some other magnets set the film's thinning and inner displacements and each slab's far face, which DFT holds as they are. r²SCAN+rVV10 in our DFT code (PAW, 480 eV, dipole correction) relaxed up to 6 Å on each side of the interface, and the same atoms of each slab alone, for up to three pairs of endings. The values are those of the pair with the highest work of separation less the cost of its two cuts, which is the potential's less what the bare slabs gain in DFT. Band edges are those of the unstrained bulk crystals in HSE06, plus any spin–orbit shift from r²SCAN in VASP, lined up by the atoms' potentials in each slab's middle, and followed to the interface along any field there.", "check_against_measurements": {"summary": "The valence offsets were compared with published measurements on 103 pairs, whatever face was measured, and the conduction offsets on 40, many of them derived from measured gaps. They were 0.91 and 0.93 eV off (root mean square). Half of the valence offsets were within 0.38 eV, but 19 missed by over 1 eV, and the worst by 3.9 eV. Sorted afterwards, those with a face that is said to be made neutral by a partly filled plane, or with a warning of a field, did no better than predicting no change, and those with a gap of over 6 eV were about 1.2 eV off. The work and the dipole are unchecked. About a fifth of the library was added after this comparison: most of its magnets, ordered alloys and semimetals, every crystal of over 24 atoms, and those with Pr, Nd or a noble gas.", "properties": {"valence offset": {"bar": "missed, with a mean error in a change of 0.92 eV, against a bar of 0.35 and 1.76 for predicting no change", "least_change_taken_as_resolved": "0.95 eV"}, "conduction offset": {"bar": "missed, with a mean error in a change of 0.70 eV, against a bar of 0.35 and 1.42 for predicting no change", "least_change_taken_as_resolved": "0.95 eV"}}}, "known_limit": "Our DFT code often warns that a k-mesh, which is shifted off Γ, lacks the crystal's symmetry. For 107 bulk crystals with that warning, the HSE06 gaps were within 0.1 eV of VASP's. Its effect on the slabs is untested.", "warnings": ["Nothing tests how far the two crystals would react in time, or whether this interface could be grown. Other faces, endings or oxygen contents can give very different values."], "caution": "Some of these results are doubtful; see the notes after them.", "substrate": {"formula": "InAs", "space_group": "F-43m", "lattice_lengths_A": [6.088, 6.088, 6.088], "face": "(110)", "cells_in_the_ending": 1, "outer_planes_before_relaxing": "InAs, InAs at 2.2 Å", "on_the_relaxed_bare_face": "each element's outermost atom lies at a depth of 0.0 Å for As and 0.7 Å for In", "hse06_gap_eV": 0.29, "r2scan_rvv10_gap_without_spin_orbit_coupling_eV": 0.12, "spin_orbit_coupling_included": true, "bare_ionisation_energy_eV": 5.13, "bare_electron_affinity_eV": 4.84}, "film": {"formula": "Cs2SnCl6", "space_group": "Fm-3m", "lattice_lengths_A": [10.288, 10.288, 10.288], "face": "(110)", "cells_in_the_ending": 1, "outer_planes_before_relaxing": "Cl₂, Cs₂SnCl₂ at 1.7 Å (the cut goes through a plane of Cl₄, and leaves it partly filled, with Cl₂)", "on_the_relaxed_bare_face": "each element's outermost atom lies at a depth of 0.0 Å for Cl, 1.6 Å for Sn and 1.8 Å for Cs", "note": "The lattice lengths are the unstrained crystal's, and the bare levels the strained film's.", "hse06_gap_eV": 3.92, "r2scan_rvv10_gap_without_spin_orbit_coupling_eV": 3.06, "spin_orbit_coupling_included": true, "bare_ionisation_energy_eV": 8.21, "bare_electron_affinity_eV": 4.29}, "fit": "1 cell of Cs₂SnCl₆(110) on 3 of InAs(110), with [1-10] along [1-1-2], in 78.6 Å² and 111 atoms; the film is strained by +2.5% and +2.5% in the plane and −1.1% along its normal", "values": {"valence_offset_eV": -3.17, "conduction_offset_eV": 0.46, "work_of_separation_J_per_m2": 0.14, "shortest_distance_across_A": 3.16, "interface_dipole_eV": -0.09, "alignment": "straddling (type I), with the lower conduction edge in InAs and the higher valence edge in InAs"}, "standard_errors": {}, "definitions": {"valence_offset_eV": "The film's valence edge less the substrate's.", "conduction_offset_eV": "The film's conduction edge less the substrate's.", "work_of_separation_J_per_m2": "The energy to part the interface into two relaxed slabs, with the film still strained.", "shortest_distance_across_A": "The shortest distance between an atom of the substrate and one of the film.", "interface_dipole_eV": "How far joining raises the film's levels against the substrate's, from where a common vacuum level puts them."}, "search": ["the learned potential PET-MAD, with D3's dispersion, relaxed 32 placings, and has a work of separation of 0.13 J/m² for this one", "InAs ends, before relaxing and in one cell of its face, in InAs, InAs at 2.2 Å", "Cs₂SnCl₆ ends, before relaxing and in one cell of its face, in Cl₂, Cs₂SnCl₂ at 1.7 Å (the cut goes through a plane of Cl₄, and leaves it partly filled, with Cl₂)"], "other_endings": [], "bonding": "shortest distance across 3.16 Å (Cl–In, the film's atom first); contacts within 1.17 times their covalent radii and 0.7 Å of both atoms' shortest: none", "structure": {"cell_A": [[4.305, 6.088, 0.0], [-8.609, 6.088, 0.0], [0.0, 0.0, 56.0]], "symbols": "In As In As In As In As In As In As In As In As In As In As In As In As In As In As In As In As In As In As In As In As In As In As In As In As In As In As In As In As In As In As In As In As In As Cl Cl Cs Cs Sn Cl Cl Cl Cl Cl Cl Cs Cs Sn Cl Cl Cl Cl Cl Cl Cs Cs Sn Cl Cl Cl Cl Cl Cl Cs Cs Sn Cl Cl Cl Cl Cl Cl Cs Cs Sn Cl Cl Cl Cl", "substrate_atoms": 66, "positions_from_the_learned_potential_A": [[-4.3, 6.52, 7.66], [-2.15, 7.81, 6.93], [-2.14, 9.12, 9.24], [-4.3, 10.64, 9.36], [-4.3, 6.11, 11.51], [-2.15, 7.64, 11.46], [-2.15, 9.13, 13.63], [-4.3, 10.65, 13.63], [-4.3, 6.09, 15.78], [-2.15, 7.61, 15.78], [-2.15, 9.13, 17.94], [-4.3, 4.57, 17.94], [-4.3, 6.09, 20.09], [-2.15, 7.61, 20.09], [-2.15, 9.13, 22.24], [-4.3, 10.65, 22.24], [-4.3, 6.09, 24.39], [-2.16, 7.65, 24.41], [-2.14, 9.13, 26.61], [-4.31, 10.64, 26.52], [-4.35, 6.54, 28.33], [-2.11, 7.77, 28.87], [0.0, 0.43, 7.66], [-6.45, 7.81, 6.93], [-6.45, 9.12, 9.24], [0.01, 4.55, 9.36], [0.0, 0.02, 11.51], [-6.45, 7.64, 11.46], [-6.46, 9.13, 13.63], [0.0, 4.57, 13.63], [-4.3, 12.18, 15.78], [-6.46, 7.61, 15.78], [2.15, 3.04, 17.94], [-4.3, 10.65, 17.94], [0.0, 0.0, 20.09], [-6.46, 7.61, 20.09], [2.15, 3.04, 22.24], [0.0, 4.57, 22.24], [-0.01, 0.02, 24.37], [-6.45, 7.62, 24.4], [-6.46, 9.1, 26.6], [-0.02, 4.51, 26.44], [-0.02, 0.43, 28.22], [-6.53, 7.87, 28.93], [0.0, 6.52, 7.66], [-2.15, 1.72, 6.93], [-2.14, 3.03, 9.24], [-4.3, 4.55, 9.36], [0.0, 6.11, 11.51], [-2.15, 1.55, 11.46], [-2.15, 3.04, 13.63], [-4.3, 4.57, 13.63], [-0.0, 6.09, 15.78], [2.15, 7.61, 15.78], [-2.15, 3.04, 17.94], [-0.0, 4.57, 17.94], [0.0, 6.09, 20.09], [2.15, 7.61, 20.09], [-2.15, 3.04, 22.24], [-4.3, 4.57, 22.24], [-0.01, 6.12, 24.34], [-2.16, 1.56, 24.43], [-2.19, 3.03, 26.66], [-4.32, 4.59, 26.58], [0.01, 6.48, 28.11], [-2.19, 1.69, 28.96], [-2.08, 10.16, 49.07], [-4.34, 6.96, 49.07], [-1.2, 7.14, 47.33], [-5.21, 9.97, 47.32], [-5.36, 5.51, 47.41], [-7.37, 6.93, 47.35], [-3.36, 4.09, 47.36], [-4.37, 6.92, 45.63], [-2.05, 10.2, 45.63], [0.1, 4.11, 45.54], [2.09, 6.92, 45.54], [-7.53, 7.05, 43.79], [-3.2, 3.99, 43.79], [1.09, 5.52, 43.79], [-0.91, 6.94, 43.78], [-5.51, 10.18, 43.78], [2.1, 6.94, 42.06], [0.08, 4.09, 42.06], [-2.07, 10.18, 41.91], [-4.36, 6.94, 41.91], [-1.08, 7.05, 40.19], [-5.35, 10.07, 40.19], [-5.36, 5.52, 40.19], [-7.37, 6.94, 40.19], [-3.36, 4.09, 40.19], [-4.35, 6.94, 38.46], [-2.07, 10.18, 38.46], [0.09, 4.09, 38.32], [2.1, 6.94, 38.31], [-7.55, 7.06, 36.64], [-3.19, 3.98, 36.64], [1.09, 5.52, 36.59], [-0.91, 6.94, 36.58], [-5.52, 10.18, 36.57], [2.1, 6.92, 34.82], [0.09, 4.12, 34.82], [-2.14, 10.18, 34.75], [-4.36, 6.91, 34.81], [-1.11, 7.17, 33.02], [-5.27, 9.99, 33.01], [-5.38, 5.52, 33.06], [-7.33, 7.01, 33.05], [-3.42, 4.05, 33.07], [-4.2, 6.94, 31.43], [-2.09, 10.31, 31.27]], "relaxed_positions_A": [[-4.3, 6.52, 7.66], [-2.15, 7.81, 6.93], [-2.14, 9.12, 9.24], [-4.3, 10.64, 9.36], [-4.3, 6.11, 11.51], [-2.15, 7.64, 11.46], [-2.15, 9.13, 13.63], [-4.3, 10.65, 13.63], [-4.3, 6.09, 15.78], [-2.15, 7.61, 15.78], [-2.15, 9.13, 17.94], [-4.3, 4.57, 17.94], [-4.3, 6.09, 20.09], [-2.15, 7.61, 20.09], [-2.15, 9.13, 22.24], [-4.3, 10.65, 22.24], [-4.3, 6.09, 24.38], [-2.16, 7.65, 24.41], [-2.14, 9.13, 26.62], [-4.31, 10.64, 26.52], [-4.35, 6.54, 28.32], [-2.12, 7.78, 28.89], [0.0, 0.43, 7.66], [-6.45, 7.81, 6.93], [-6.45, 9.12, 9.24], [0.01, 4.55, 9.36], [0.0, 0.02, 11.51], [-6.45, 7.64, 11.46], [-6.46, 9.13, 13.63], [0.0, 4.57, 13.63], [-4.3, 12.18, 15.78], [-6.46, 7.61, 15.78], [2.15, 3.04, 17.94], [-4.3, 10.65, 17.94], [0.0, 0.0, 20.09], [-6.46, 7.61, 20.09], [2.15, 3.04, 22.24], [0.0, 4.57, 22.24], [-0.01, 0.02, 24.37], [-6.45, 7.62, 24.4], [-6.47, 9.11, 26.6], [-0.02, 4.53, 26.46], [-0.01, 0.44, 28.22], [-6.51, 7.88, 28.92], [0.0, 6.52, 7.66], [-2.15, 1.72, 6.93], [-2.14, 3.03, 9.24], [-4.3, 4.55, 9.36], [0.0, 6.11, 11.51], [-2.15, 1.55, 11.46], [-2.15, 3.04, 13.63], [-4.3, 4.57, 13.63], [0.0, 6.09, 15.78], [2.15, 7.61, 15.78], [-2.15, 3.04, 17.94], [0.0, 4.57, 17.94], [0.0, 6.09, 20.09], [2.15, 7.61, 20.09], [-2.15, 3.04, 22.24], [-4.3, 4.57, 22.24], [-0.01, 6.12, 24.35], [-2.16, 1.56, 24.43], [-2.19, 3.03, 26.67], [-4.32, 4.59, 26.57], [0.01, 6.49, 28.14], [-2.18, 1.69, 28.97], [-2.09, 10.16, 49.05], [-4.35, 6.96, 49.05], [-1.21, 7.14, 47.31], [-5.21, 9.98, 47.3], [-5.37, 5.51, 47.4], [-7.37, 6.93, 47.34], [-3.36, 4.09, 47.34], [-4.37, 6.92, 45.61], [-2.06, 10.2, 45.61], [0.1, 4.11, 45.53], [2.09, 6.92, 45.52], [-7.53, 7.05, 43.77], [-3.2, 3.99, 43.77], [1.09, 5.52, 43.77], [-0.91, 6.94, 43.77], [-5.51, 10.18, 43.76], [2.1, 6.94, 42.05], [0.08, 4.1, 42.04], [-2.07, 10.18, 41.9], [-4.36, 6.94, 41.89], [-1.08, 7.05, 40.17], [-5.35, 10.07, 40.17], [-5.37, 5.52, 40.17], [-7.37, 6.94, 40.17], [-3.36, 4.09, 40.17], [-4.36, 6.94, 38.45], [-2.07, 10.18, 38.44], [0.08, 4.09, 38.3], [2.1, 6.94, 38.3], [-7.55, 7.06, 36.6], [-3.19, 3.98, 36.6], [1.09, 5.52, 36.57], [-0.91, 6.94, 36.58], [-5.52, 10.18, 36.58], [2.1, 6.92, 34.82], [0.09, 4.11, 34.82], [-2.13, 10.17, 34.77], [-4.37, 6.91, 34.83], [-1.12, 7.17, 33.0], [-5.26, 9.98, 33.0], [-5.38, 5.51, 33.06], [-7.35, 7.0, 33.06], [-3.4, 4.05, 33.1], [-4.2, 6.94, 31.46], [-2.07, 10.28, 31.29]], "largest_force_eV_per_A": 0.068}, "notes_on_the_results": {"warnings": ["r²SCAN all but closes InAs's gap, so its edges are less sure.", "Cs₂SnCl₆'s bare levels, and so the dipole, are those of its partly filled plane, and may be far from a real surface's. So may the line-up, where the crystals hardly bond."]}, "run_times": ["structure search with the learned potential PET-MAD and D3 (111 atoms): 221 s on 16 vCPUs (AMD EPYC).", "r²SCAN+rVV10 potentials and edges of a bulk crystal in our DFT code, 2 runs (2 to 9 atoms): 4 to 6 s each on 16 vCPUs (AMD EPYC).", "HSE06 band edges of a bulk crystal in our DFT code, 2 runs (2 to 9 atoms): 6 to 10 s each on 16 vCPUs (AMD EPYC).", "r²SCAN+rVV10 relaxation of a slab in our DFT code, 3 runs (45 to 111 atoms): 38 to 171 s each on 16 vCPUs (AMD EPYC, Intel Xeon).", "r²SCAN+rVV10 single point of a slab in our DFT code, 3 runs (45 to 111 atoms): 30 to 106 s each on 16 vCPUs (AMD EPYC, Intel Xeon)."]}